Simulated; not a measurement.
{"reaction": "HfFI3 + HF → HfF2I2 + HI", "what": "Protolysis in the gas: the F of HF takes the place of I on Hf, and that leaves with its H.", "about": "One reaction of two uncharged molecules in the gas. The first is a precursor for atomic layer or chemical vapour deposition, a fragment of one or the product of its earlier exchanges, and the other a co-reactant, etchant, by-product or radical that it may meet. Such reactions run where doses overlap, and are only analogues of those on a surface. The reaction was listed by rule, so the same pair may react faster in another way, and its molecules may never have been made. Each is taken as a monomer, though some, such as BH3 and many of Al's, dimerise. Formulas show which atoms are joined, and no multiple bonds.", "method": {"program": "PySCF 2.15.1, in Gaussian basis sets with density fitting. Elements beyond Kr have scalar-relativistic core potentials, and lighter ones no relativity.", "search": "The learned potential OrbMol-v2 searched each molecule's shapes, conformers and spins. It sought the path from random guesses with the bonds half made, and by drawing the free molecules together, and followed each saddle down on both sides. Isomers of one complex are taken to interconvert freely.", "structures": "The lowest few forms of each molecule and the lowest path's saddles were relaxed in ωB97X-D3(BJ), in def2-TZVP with def2-SVP on C and H. So were that path's intermediates, and the reactants' complex and the deepest one where the potential binds them by over 34 kJ/mol, in one whole spin. That functional also gave the harmonic vibrations (by finite differences), the dipoles, the Mayer bond orders and the Hirshfeld charges, whose free atoms are spherical, spin-restricted Hartree–Fock ones.", "energies": "Single points on those structures in def2-TZVPD, with no counterpoise correction. ωB97M-V is the main method, and each molecule has the spin that is lowest in it. Open shells are unrestricted, and so is a singlet saddle, pair's complex or molecule with a partly filled d shell, where ωB97X-D3(BJ) finds that lower. Those states were tested for stability only in that functional, from which the others start. The d⁰ molecules of Cr, Ru and Os were tested too, unless a doubt says otherwise, but are taken as open shells only where all four functionals prefer that by 8 kJ/mol or more, since exact exchange favours it. Other singlet molecules are restricted and untested. r²SCAN has no exact exchange, and usually puts barriers too low. Spin–orbit coupling is left out, but for the levels of free O, OH and halogen atoms, which are from separate first-order PBE0 runs in our DFT code.", "CCSD(T)": "On restricted Hartree–Fock orbitals with a frozen core, in def2-TZVPP, plus MP2's change on going to def2-QZVPP. It isn't extrapolated to a complete basis. Transition metals' outer s and p shells, and the d shells of Ga to Br and In to I, are correlated in these valence bases with no counterpoise correction, which overbinds their saddles and complexes (by up to 26 kJ/mol, or 39%, in a few tests in MP2).", "thermal_terms": "Ideal gases at 1 bar, of rigid rotors with unscaled harmonic vibrations, each in one conformer. The entropy of modes under about 100 cm⁻¹ is damped by Grimme's formula. All the methods share these terms.", "rates": "Transition-state theory from the free reactants over each saddle, with Eckart's tunnelling. That is in series with their meeting, as hard spheres 5 Å across, and with the products' parting, by detailed balance with such a meeting (or for a single product, with its falling apart at kT/h). They're forward rates, in the limit of high pressure, with any complex in a steady state. An error of 10 kJ/mol changes one eightfold at 300 °C. The shared entropies' error can be tenfold too, and isn't in the spread."}, "known_errors": ["Against measurements on small molecules, ωB97M-V missed three of our five marks. Its reaction enthalpies are off by 7 kJ/mol on average (8%) in 27 cases with no transition metal, which passed, and by 20 (24%) in 14 with one, which missed. Its 16 rates of abstraction are off threefold on average, which passed. Its 12 other rates are off twentyfold, and their changes between like cases by 106%, which missed. The worst are its only two of transition metals: Ti(NMe2)4 with NH3 is ten million times too slow, for no known reason, and Fe(CO)4 with H2, which changes spin, 20,000 times too fast. Its 20 activation energies are off by 7 kJ/mol (42%), which missed. In that order CCSD(T), which lacks that Ti case, is off by 6%, 16%, elevenfold, eightfold and 21%. Four more cases have no calculated rate. Nearly all the rates are of silanes and germanes, and none is of Mo, W, Ru, Rh or Ir, nor of an exchange between centres, a silylation, an addition to an oxo or a transfer of O.", "In 47 random cases with a rate, most of them small, a separate search from other random starts gave one over ten times higher in 1 (2%), by 300,000 times, and over ten times lower in 2.", "DFT refines only the potential's lowest saddle for a stage, unless that fails. "], "molecules": {"HfFI3": {"spin": "singlet", "reacting_bonds": ["Hf–I 2.65 Å, order 1.21"], "charges_e": ["Hf +0.55"], "dipole_D": 0.47, "symmetry_number": 3}, "HF": {"spin": "singlet", "reacting_bonds": ["H–F 0.93 Å, order 0.97"], "dipole_D": 1.9, "symmetry_number": 1}, "HfF2I2": {"spin": "singlet", "reacting_bonds": ["Hf–F 1.89 Å, order 1.05"], "charges_e": ["Hf +0.72"], "dipole_D": 0.47, "symmetry_number": 2}, "HI": {"spin": "singlet", "reacting_bonds": ["H–I 1.61 Å, order 0.99"], "dipole_D": 0.51, "symmetry_number": 1}}, "reaction_enthalpy_at_298_K_kJ_mol": {"ωB97M-V": -44.0, "PW6B95-D3(BJ)": -34.1, "PBE0-D3(BJ)": -30.9, "r²SCAN-D4": -44.1, "CCSD(T)": -31.7, "range": "13.2 kJ/mol, 36% of their mean size", "signs": "agree"}, "of_which_zero_point_kJ_mol": -6.6, "reaction_entropy_at_298_K_J_mol_K": 14.1, "ωB97M-V_reaction_free_energy_at_1_bar_kJ_mol": {"100 °C": -49.7, "200 °C": -51.6, "300 °C": -53.6, "400 °C": -55.7}, "paths": [{"whole_spin": "singlet", "tries": 192, "path": "The lowest found. A lower one may exist.", "stages": [{"saddle_between": "the reactants' complex and the products' complex, by descents in DFT", "imaginary_mode_cm-1": "682i", "enthalpy_over_the_free_reactants_at_298_K_kJ_mol": {"ωB97M-V": -2.5, "PW6B95-D3(BJ)": 2.0, "PBE0-D3(BJ)": -2.0, "r²SCAN-D4": -16.6, "CCSD(T)": 4.2, "range": "20.8 kJ/mol, of values near zero", "signs": "differ"}, "of_which_zero_point_kJ_mol": -7.3, "entropy_at_298_K_J_mol_K": -130.3, "parting": ["Hf–I 2.97 Å, order 0.51", "H–F 1.27 Å, order 0.30"], "forming": ["Hf–F 2.07 Å, order 0.61", "H–I 1.79 Å, order 0.63"], "charge_on_the_first_reactants_atoms_e": 0.07, "structure_Å": "Hf 0.00 0.00 0.00; F -1.23 1.42 0.17; I -2.27 -1.78 0.71; I 1.75 1.18 -1.63; I 1.34 -0.33 2.26; F -0.06 -1.69 -1.20; H -1.07 -2.13 -0.58"}], "lowest_complexes_found": [{"what": "the reactants' complex", "enthalpy_over_the_free_reactants_at_298_K_kJ_mol": {"ωB97M-V": -31.4, "PW6B95-D3(BJ)": -27.0, "PBE0-D3(BJ)": -25.9, "r²SCAN-D4": -32.5, "range": "6.6 kJ/mol, 23% of their mean size", "signs": "agree"}, "entropy_at_298_K_J_mol_K": -122.2, "parting": ["Hf–I 2.72 Å, order 0.97", "H–F 0.95 Å, order 0.87"], "forming": ["Hf–F 2.45 Å, order 0.23", "H–I 2.52 Å, order 0.09"], "charge_on_the_first_reactants_atoms_e": -0.11}]}], "rates": {"°C": [100, 200, 300, 400], "log10_rate_constant_cm3_per_molecule_and_s": {"ωB97M-V": [-12.8, -12.8, -12.7, -12.6], "PW6B95-D3(BJ)": [-13.4, -13.2, -13.1, -12.9], "PBE0-D3(BJ)": [-12.9, -12.8, -12.7, -12.6], "r²SCAN-D4": [-10.9, -11.3, -11.4, -11.5], "CCSD(T)": [-13.7, -13.5, -13.3, -13.1], "range": [2.8, 2.2, 1.9, 1.6]}, "ωB97M-V_log10_chance_per_collision": [-3.5, -3.5, -3.5, -3.4], "ωB97M-V_limited_at_300_°C_by": "a saddle", "ωB97M-V_tunnelling_factor_at_the_highest_saddle": [1.1, 1.1, 1.0, 1.0]}, "run_times": ["search over shapes, conformers and spins, with the learned potential OrbMol-v2, 4 runs (2 to 5 atoms): 7 to 18 s each on 4 vCPUs (AMD EPYC, Intel Xeon).", "ωB97X-D3(BJ) relaxations and vibrations, and single points in four functionals, in PySCF, 2 runs (5 atoms): 264 to 304 s each on 8 vCPUs (AMD EPYC).", "ωB97X-D3(BJ) relaxations and vibrations, and single points in four functionals, in PySCF, 2 runs (2 atoms): 10 to 11 s each on 4 vCPUs (AMD EPYC).", "search for a reaction's path, with the learned potential OrbMol-v2, 2 runs (7 atoms): 88 to 286 s each on 16 vCPUs (AMD EPYC, Intel Xeon).", "ωB97X-D3(BJ) saddle search and vibrations, and single points in four functionals, in PySCF (7 atoms): 1,859 s on 8 vCPUs (AMD EPYC).", "ωB97X-D3(BJ) relaxation of a complex, its vibrations, and single points in four functionals, in PySCF (7 atoms): 851 s on 8 vCPUs (AMD EPYC).", "CCSD(T) in a triple-zeta basis, and MP2 in that and a quadruple-zeta one, in PySCF, 2 runs (5 to 7 atoms): 762 to 2,462 s each on 16 vCPUs (AMD EPYC).", "CCSD(T) in a triple-zeta basis, and MP2 in that and a quadruple-zeta one, in PySCF, 2 runs (2 atoms): 4 to 5 s each on 4 vCPUs (AMD EPYC).", "CCSD(T) in a triple-zeta basis, and MP2 in that and a quadruple-zeta one, in PySCF (5 atoms): 661 s on 8 vCPUs (Intel Xeon)."]}